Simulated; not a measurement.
{"formula": "CaLaIr2Ga", "space_group": "Imm2", "property": "orbital make-up of the electronic states", "method": {"name": "r²SCAN, with Löwdin's projections of the states", "program": "our DFT code", "known_error": "In our tests on 61 crystals, our DFT code and VASP agreed within 0.05 eV on a centre and 1 point on a share nine times in ten, but another choice of orbitals often changes a share by 10 to 60% of itself, and typically moves a centre by 0.1 eV, or by 0.3 for an early metal's d and 0.7 for a metal's p."}, "notes": ["Our DFT code projects the states on free atoms' orbitals, made orthogonal by Löwdin's method, and our own script averages over energy, so counts and shares are approximate.", "A shell's centre is the mean energy of the middle 80% of its filled states, over all its element's atoms, and its marks are the means around their 10% and 90% points. Its count includes its share of the bonds, so a formally empty shell has one too.", "Energies are from the Fermi level, and states are counted down to −12 eV, or −17 for La 5d, Ga 4s and Ga 4p. A shell may have gaps between its marks, so its centre is a mean and needn't be a level. Weight in a distant band can pull a mark far out, and the centre too.", "Densities of states are of both spins, and are converged to about 5%, except beside narrow peaks and in dips. Those at the Fermi level are averaged over about 0.1 eV, so beside a steep edge they take in its tail.", "The rest of the states lies in shells that aren't named, such as most elements' outer s, or in no orbital, as between the atoms. Most metals' empty p shells aren't projected on, so their neighbours' counts and shares take in part of that weight.", "The empty d shell of Ca is projected on for the shares, and not for the counts.", "The d shells of Ca and La are wide enough to take in part of the neighbours' states, so their weight in the filled states and at the Fermi level can be too high.", "The f shell of La is empty in the free atom, so its count is mixed in from other states, and its weight in the filled states and at the Fermi level depends much on the projection.", "These states are calculated without spin–orbit coupling, which would split Ir 5d."], "values": {"filled_shells": {"La 5d": {"electrons_per_atom": 2.3, "centre_eV": -2.64, "lower_mark_eV": -5.3, "upper_mark_eV": -0.4}, "La 4f": {"electrons_per_atom": 0.2, "centre_eV": -1.88, "lower_mark_eV": -3.5, "upper_mark_eV": -0.3}, "Ir 5d": {"electrons_per_atom": 8.2, "centre_eV": -2.36, "lower_mark_eV": -3.8, "upper_mark_eV": -1.0}, "Ga 4s": {"electrons_per_atom": 1.3, "centre_eV": -6.94, "lower_mark_eV": -8.0, "upper_mark_eV": -2.2}, "Ga 4p": {"electrons_per_atom": 2.2, "centre_eV": -3.17, "lower_mark_eV": -5.7, "upper_mark_eV": -0.6}}, "states_at_the_fermi_level_per_eV_per_atom": 0.56, "mean_states_per_eV_per_atom_in_ranges_from_the_fermi_level": {"−1.5 to 0 eV": 0.64, "−0.3 to 0 eV": 0.6, "0 to 0.3 eV": 0.43, "0 to 1.5 eV": 0.63}, "shares_at_the_fermi_level_percent": {"Ir 5d": 31, "La 5d": 23, "Ga 4p": 19, "Ca 3d": 6, "La 4f": 3, "Ga 4s": 2, "the rest": 16}, "states_at_the_fermi_level_per_eV_per_atom_of_its_element": {"Ca 3d": 0.17, "La 5d": 0.65, "La 4f": 0.085, "Ir 5d": 0.44, "Ga 4s": 0.051, "Ga 4p": 0.54}}, "structure": {"cell": {"a": 4.092, "b": 5.834, "c": 8.916}, "sites": [["Ca", "2a", 0, 0, 0], ["La", "2a", 0, 0, 0.3966], ["Ir", "4d", 0, 0.2611, 0.7023], ["Ga", "2b", 0, 0.5, 0.2025]], "relaxed_in": "r²SCAN", "starting_structure": "a guess, made by putting other elements into another crystal's structure, and relaxing or resizing it with learned potentials"}, "ground_state": {"method": "r²SCAN", "program": "our DFT code", "energy_above_hull_meV_per_atom": 0, "magnetic_order": "none"}, "notes_on_the_results": {"notes": ["Within 1.5 eV of the Fermi level the density of states, per eV and atom and averaged over about 0.1 eV, is highest (0.99) at +1.30 eV. Within 1.5 eV of the Fermi level it is lowest (0.24) at +0.45 eV."]}, "run_times": {"this_property": ["Our DFT code, r²SCAN single point with density of states, 2 runs (5 atoms, 11×11×11 k-mesh, 20×20×20 k-mesh for the density of states): 47 to 54 s each on 16 vCPUs (AMD EPYC).", "Of these, the runs added for the analysis of the shells (methods run: r²SCAN) used 13 vCPU-minutes.", "Of these, the runs added for the analysis of the Fermi level (methods run: r²SCAN) used 14 vCPU-minutes.", "A calculation may also rest on runs that weren't added for it."]}}